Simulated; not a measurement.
{"material": "F-43m GaN(100) on Cmce Ba₂PdF₆(100)", "family": "junctions of semiconductors and insulators", "design": {"substrate": "Ba2PdF6", "film": "GaN F-43m", "fit": 1}, "method": "One abrupt interface between two stoichiometric slabs in vacuum, at 0 K, with the film strained to the substrate. Indices are on the axes of each space group's standard setting. Each crystal was relaxed beforehand in r²SCAN+rVV10 in VASP. The learned potential PET-MAD ranked its faces and endings, and with D3 chose the arrangement, and but for magnetic metals and some other magnets set the film's thinning and inner displacements and each slab's far face, which DFT holds as they are. r²SCAN+rVV10 in our DFT code (PAW, 480 eV, dipole correction) relaxed up to 6 Å on each side of the interface, and the same atoms of each slab alone, for up to three pairs of endings. The values are those of the pair with the highest work of separation less the cost of its two cuts, which is the potential's less what the bare slabs gain in DFT. Band edges are those of the unstrained bulk crystals in HSE06, plus any spin–orbit shift from r²SCAN in VASP, lined up by the atoms' potentials in each slab's middle, and followed to the interface along any field there.", "check_against_measurements": {"summary": "The valence offsets were compared with published measurements on 103 pairs, whatever face was measured, and the conduction offsets on 40, many of them derived from measured gaps. They were 0.91 and 0.93 eV off (root mean square). Half of the valence offsets were within 0.38 eV, but 19 missed by over 1 eV, and the worst by 3.9 eV. Sorted afterwards, those with a face that is said to be made neutral by a partly filled plane, or with a warning of a field, did no better than predicting no change, and those with a gap of over 6 eV were about 1.2 eV off. The work and the dipole are unchecked. About a fifth of the library was added after this comparison: most of its magnets, ordered alloys and semimetals, every crystal of over 24 atoms, and those with Pr, Nd or a noble gas.", "properties": {"valence offset": {"bar": "missed, with a mean error in a change of 0.92 eV, against a bar of 0.35 and 1.76 for predicting no change", "least_change_taken_as_resolved": "0.95 eV"}, "conduction offset": {"bar": "missed, with a mean error in a change of 0.70 eV, against a bar of 0.35 and 1.42 for predicting no change", "least_change_taken_as_resolved": "0.95 eV"}}}, "known_limit": "Our DFT code often warns that a k-mesh, which is shifted off Γ, lacks the crystal's symmetry. For 107 bulk crystals with that warning, the HSE06 gaps were within 0.1 eV of VASP's. Its effect on the slabs is untested.", "warnings": ["Nothing tests how far the two crystals would react in time, or whether this interface could be grown. Other faces, endings or oxygen contents can give very different values."], "caution": "Some of these results are doubtful; see the notes after them.", "substrate": {"formula": "Ba2PdF6", "space_group": "Cmce", "lattice_lengths_A": [17.05, 6.141, 6.14], "face": "(100)", "cells_in_the_ending": 1, "outer_planes_before_relaxing": "F₂, Ba₂ at 1.5 Å, F₄ at 2.9 Å (the cut goes through a plane of F₄, and leaves it partly filled, with F₂)", "on_the_relaxed_bare_face": "each element's outermost atom lies at a depth of 0.0 Å for F, 1.2 Å for Ba and 3.9 Å for Pd", "hse06_gap_eV": 4.02, "r2scan_rvv10_gap_without_spin_orbit_coupling_eV": 2.19, "spin_orbit_coupling_included": true, "bare_ionisation_energy_eV": 7.82, "bare_electron_affinity_eV": 3.79}, "film": {"formula": "GaN", "space_group": "F-43m", "lattice_lengths_A": [4.497, 4.497, 4.497], "face": "(100)", "cells_in_the_ending": 2, "outer_planes_before_relaxing": "N, Ga₂ at 1.1 Å, N₂ at 2.2 Å", "on_the_relaxed_bare_face": "each element's outermost atom lies at a depth of 0.0 Å for N and 0.7 Å for Ga", "note": "The lattice lengths are the unstrained crystal's, and the bare levels the strained film's.", "hse06_gap_eV": 3.0, "r2scan_rvv10_gap_without_spin_orbit_coupling_eV": 2.14, "spin_orbit_coupling_included": true, "bare_ionisation_energy_eV": 7.55, "bare_electron_affinity_eV": 4.55}, "fit": "4 cells of GaN(100) on 1 of Ba₂PdF₆(100), with [011] along [001], in 37.7 Å² and 126 atoms; the film is strained by −3.4% and −3.5% in the plane and +3.6% along its normal", "values": {"valence_offset_eV": 1.27, "conduction_offset_eV": 0.25, "work_of_separation_J_per_m2": 2.65, "shortest_distance_across_A": 1.99, "interface_dipole_eV": 1.0, "alignment": "staggered (type II), with the lower conduction edge in Ba₂PdF₆ and the higher valence edge in GaN"}, "standard_errors": {}, "definitions": {"valence_offset_eV": "The film's valence edge less the substrate's.", "conduction_offset_eV": "The film's conduction edge less the substrate's.", "work_of_separation_J_per_m2": "The energy to part the interface into two relaxed slabs, with the film still strained.", "shortest_distance_across_A": "The shortest distance between an atom of the substrate and one of the film.", "interface_dipole_eV": "How far joining raises the film's levels against the substrate's, from where a common vacuum level puts them."}, "search": ["the learned potential PET-MAD, with D3's dispersion, relaxed 32 placings of 2 pairs of endings, and has a work of separation of 2.65 J/m² for this one", "Ba₂PdF₆ ends, before relaxing and in one cell of its face, in F₂, Ba₂ at 1.5 Å, F₄ at 2.9 Å (the cut goes through a plane of F₄, and leaves it partly filled, with F₂)", "GaN(100) is made neutral by a partly filled outer plane, and ends, before relaxing and in 2 cells of its face, in N, Ga₂ at 1.1 Å, N₂ at 2.2 Å"], "other_endings": ["in the same DFT with GaN ending in Ga, N₂ at 1.1 Å, Ga₂ at 2.2 Å, which ranks 0.86 J/m² behind: valence offset +1.84 eV, conduction offset +0.82 eV, dipole −0.82 eV and work of separation 1.55 J/m², with a bare ionisation energy of 5.16 eV for GaN and Ga–F nearest across (its joined cell's furthest atom, of F, moved 2.39 Å; less sure, for a rearranged joined cell)"], "bonding": "shortest distance across 1.99 Å (Ga–F, the film's atom first); contacts within 1.17 times their covalent radii and 0.7 Å of both atoms' shortest: Ga–F 10.6 per nm² at 1.99 Å, N–Ba 10.6 per nm² at 2.80–2.81 Å", "structure": {"cell_A": [[6.14, 0.0, 0.0], [0.0, 6.141, 0.0], [0.0, 0.0, 60.48]], "symbols": "F F Ba Ba F F F F Pd Pd F F F F Ba Ba F F F F Ba Ba F F F F Pd Pd F F F F Ba Ba F F F F Ba Ba F F F F Pd Pd F F F F Ba Ba F F N Ga Ga N N Ga Ga N N Ga Ga N N Ga Ga N N Ga Ga N N Ga Ga N N Ga Ga N N Ga Ga N N Ga Ga N N Ga Ga N N Ga Ga N N Ga Ga N N Ga Ga N N Ga Ga N N Ga Ga N N Ga Ga N N Ga Ga N N Ga Ga N", "substrate_atoms": 54, "positions_from_the_learned_potential_A": [[4.66, 4.65, 6.93], [1.49, 1.49, 6.92], [3.07, 6.14, 8.14], [0.01, 3.07, 8.14], [4.07, 4.06, 9.55], [5.14, 1.0, 9.49], [2.09, 2.08, 9.55], [1.0, 5.14, 9.48], [3.07, 3.07, 10.93], [0.0, 0.0, 10.9], [2.08, 2.09, 12.31], [0.99, 5.16, 12.31], [4.06, 4.05, 12.31], [5.15, 0.98, 12.31], [3.07, 0.0, 13.64], [0.0, 3.07, 13.64], [4.6, 1.57, 15.17], [1.53, 1.5, 15.17], [1.53, 4.57, 15.17], [4.6, 4.64, 15.17], [3.07, 3.07, 16.7], [0.0, 0.0, 16.7], [4.06, 0.98, 18.03], [5.15, 4.05, 18.03], [2.08, 5.16, 18.03], [0.99, 2.09, 18.03], [3.07, 0.0, 19.43], [0.0, 3.07, 19.43], [2.08, 5.16, 20.84], [0.99, 2.09, 20.84], [4.06, 0.98, 20.84], [5.15, 4.05, 20.84], [3.07, 3.07, 22.17], [0.0, 0.0, 22.17], [4.6, 4.64, 23.7], [1.53, 4.57, 23.7], [1.53, 1.5, 23.7], [4.6, 1.57, 23.7], [3.07, 0.0, 25.23], [0.0, 3.07, 25.23], [4.07, 4.07, 26.63], [5.13, 1.01, 26.59], [2.1, 2.11, 26.61], [0.97, 5.18, 26.56], [3.07, 3.09, 28.02], [6.14, 0.02, 27.96], [2.06, 2.11, 29.42], [1.0, 5.18, 29.36], [4.05, 4.09, 29.44], [5.17, 1.0, 29.39], [3.06, 0.03, 30.66], [6.14, 3.1, 30.66], [1.53, 1.59, 32.71], [4.61, 4.67, 32.71], [6.14, 6.12, 53.56], [4.38, 3.14, 52.32], [4.83, 0.06, 52.33], [4.6, 4.67, 51.17], [4.61, 1.59, 51.17], [6.14, 4.65, 50.0], [3.07, 4.67, 49.99], [6.14, 0.05, 48.84], [3.07, 0.06, 48.84], [4.6, 3.13, 47.68], [4.6, 0.06, 47.68], [4.6, 4.66, 46.51], [4.6, 1.59, 46.51], [3.07, 1.59, 45.35], [6.14, 1.59, 45.35], [6.14, 0.06, 44.18], [3.07, 0.06, 44.18], [4.6, 3.13, 43.02], [4.6, 0.06, 43.02], [4.6, 4.66, 41.85], [4.6, 1.59, 41.85], [6.14, 4.66, 40.69], [3.07, 4.66, 40.69], [6.14, 0.06, 39.53], [3.07, 0.06, 39.53], [4.6, 3.12, 38.37], [4.61, 0.06, 38.37], [4.6, 4.66, 37.22], [4.6, 1.59, 37.2], [3.06, 1.58, 36.05], [0.01, 1.6, 36.05], [6.14, 0.06, 34.9], [3.07, 0.06, 34.88], [1.51, 6.02, 33.73], [4.63, 0.23, 33.73], [4.59, 1.6, 32.48], [3.07, 3.05, 53.56], [1.31, 0.06, 52.32], [1.76, 3.13, 52.33], [1.53, 1.6, 51.17], [1.54, 4.66, 51.17], [3.07, 1.58, 50.0], [6.14, 1.6, 49.99], [3.07, 3.12, 48.84], [6.14, 3.13, 48.84], [1.53, 0.06, 47.68], [1.53, 3.13, 47.68], [1.53, 1.59, 46.51], [1.53, 4.66, 46.51], [6.14, 4.66, 45.35], [3.07, 4.66, 45.35], [3.07, 3.13, 44.18], [6.14, 3.13, 44.18], [1.53, 0.06, 43.02], [1.53, 3.13, 43.02], [1.53, 1.59, 41.85], [1.53, 4.66, 41.85], [3.07, 1.59, 40.69], [6.14, 1.59, 40.69], [3.07, 3.13, 39.53], [6.14, 3.13, 39.53], [1.53, 0.05, 38.37], [1.53, 3.13, 38.37], [1.53, 1.59, 37.22], [1.53, 4.66, 37.2], [6.12, 4.66, 36.05], [3.08, 4.67, 36.05], [3.07, 3.13, 34.91], [6.14, 3.13, 34.88], [4.58, 2.97, 33.73], [1.56, 3.29, 33.73], [1.54, 4.65, 32.48]], "relaxed_positions_A": [[4.66, 4.65, 6.93], [1.49, 1.49, 6.92], [3.07, 6.14, 8.14], [0.01, 3.07, 8.14], [4.07, 4.06, 9.55], [5.14, 1.0, 9.49], [2.09, 2.08, 9.55], [1.0, 5.14, 9.48], [3.07, 3.07, 10.93], [0.0, 0.0, 10.9], [2.08, 2.09, 12.31], [0.99, 5.16, 12.31], [4.06, 4.05, 12.31], [5.15, 0.98, 12.31], [3.07, 0.0, 13.64], [0.0, 3.07, 13.64], [4.6, 1.57, 15.17], [1.53, 1.5, 15.17], [1.53, 4.57, 15.17], [4.6, 4.64, 15.17], [3.07, 3.07, 16.7], [0.0, 0.0, 16.7], [4.06, 0.98, 18.03], [5.15, 4.05, 18.03], [2.08, 5.16, 18.03], [0.99, 2.09, 18.03], [3.07, 0.0, 19.43], [0.0, 3.07, 19.43], [2.08, 5.16, 20.84], [0.99, 2.09, 20.84], [4.06, 0.98, 20.84], [5.15, 4.05, 20.84], [3.07, 3.07, 22.17], [0.0, 0.0, 22.17], [4.6, 4.64, 23.7], [1.53, 4.57, 23.7], [1.53, 1.5, 23.7], [4.6, 1.57, 23.7], [3.07, 0.0, 25.23], [0.0, 3.07, 25.23], [4.06, 4.06, 26.6], [5.13, 1.01, 26.56], [2.11, 2.11, 26.59], [0.96, 5.18, 26.52], [3.07, 3.09, 28.01], [6.14, 0.02, 27.94], [2.07, 2.11, 29.41], [1.01, 5.18, 29.32], [4.05, 4.08, 29.42], [5.18, 0.99, 29.36], [3.07, 0.04, 30.68], [6.14, 3.11, 30.68], [1.53, 1.58, 32.7], [4.6, 4.66, 32.7], [6.14, 6.11, 53.56], [4.38, 3.13, 52.32], [4.83, 0.06, 52.32], [4.6, 4.66, 51.16], [4.61, 1.59, 51.16], [6.14, 4.65, 49.99], [3.07, 4.67, 49.99], [6.14, 0.05, 48.84], [3.07, 0.06, 48.83], [4.6, 3.12, 47.67], [4.6, 0.05, 47.67], [4.6, 4.66, 46.51], [4.6, 1.59, 46.51], [3.07, 1.59, 45.34], [6.14, 1.59, 45.34], [6.14, 0.05, 44.18], [3.07, 0.05, 44.18], [4.6, 3.12, 43.01], [4.6, 0.05, 43.01], [4.6, 4.66, 41.85], [4.6, 1.59, 41.85], [6.14, 4.66, 40.69], [3.07, 4.66, 40.69], [6.14, 0.05, 39.52], [3.07, 0.05, 39.52], [4.6, 3.12, 38.36], [4.6, 0.06, 38.36], [4.6, 4.66, 37.21], [4.6, 1.59, 37.19], [3.05, 1.58, 36.04], [0.01, 1.6, 36.04], [6.14, 0.05, 34.89], [3.07, 0.05, 34.86], [1.51, 6.02, 33.72], [4.63, 0.23, 33.72], [4.6, 1.59, 32.46], [3.07, 3.04, 53.56], [1.31, 0.06, 52.32], [1.76, 3.13, 52.32], [1.53, 1.59, 51.16], [1.54, 4.66, 51.16], [3.07, 1.58, 49.99], [6.14, 1.6, 49.99], [3.07, 3.12, 48.84], [6.14, 3.13, 48.83], [1.53, 0.05, 47.67], [1.53, 3.12, 47.67], [1.53, 1.59, 46.51], [1.53, 4.66, 46.51], [6.14, 4.66, 45.34], [3.07, 4.66, 45.34], [3.07, 3.12, 44.18], [6.14, 3.12, 44.18], [1.53, 0.05, 43.01], [1.53, 3.12, 43.01], [1.53, 1.59, 41.85], [1.53, 4.66, 41.85], [3.07, 1.59, 40.69], [6.14, 1.59, 40.69], [3.07, 3.12, 39.52], [6.14, 3.12, 39.52], [1.53, 0.05, 38.36], [1.53, 3.13, 38.36], [1.53, 1.59, 37.21], [1.53, 4.66, 37.19], [6.12, 4.65, 36.04], [3.08, 4.67, 36.04], [3.07, 3.12, 34.89], [6.14, 3.12, 34.86], [4.57, 2.96, 33.72], [1.56, 3.29, 33.72], [1.53, 4.65, 32.46]], "largest_force_eV_per_A": 0.021}, "notes_on_the_results": {"warnings": ["The slab of Ba₂PdF₆ carries a field, by which its levels are put 0.19 eV lower at the interface than in its middle. The values are less sure for that.", "Ba₂PdF₆'s bare levels, and so the dipole, are those of its partly filled plane, and may be far from a real surface's. So may the line-up, where the crystals hardly bond.", "The slab of GaN carries a field, by which its levels are put 0.17 eV higher at the interface than in its middle. The values are less sure for that.", "Alone, the slab of GaN has states deep in its gap, as a face that isn't fully reconstructed does. Its bare levels, the dipole and the work may therefore be far from a real surface's, and so may the line-up where the crystals hardly bond."]}, "run_times": ["structure search with the learned potential PET-MAD and D3 (126 atoms): 323 s on 16 vCPUs (AMD EPYC).", "r²SCAN+rVV10 potentials and edges of a bulk crystal in our DFT code, 2 runs (2 to 18 atoms): 6 to 8 s each on 16 vCPUs (AMD EPYC).", "HSE06 band edges of a bulk crystal in our DFT code, 2 runs (2 to 18 atoms): 4 to 13 s each on 16 vCPUs (AMD EPYC).", "r²SCAN+rVV10 relaxation of a slab in our DFT code, 5 runs (54 to 126 atoms): 61 to 761 s each on 16 vCPUs (AMD EPYC, Intel Xeon).", "r²SCAN+rVV10 single point of a slab in our DFT code, 5 runs (54 to 126 atoms): 39 to 237 s each on 16 vCPUs (AMD EPYC, Intel Xeon)."]}